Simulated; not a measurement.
{"material": "P-3m1 SnSe₂(0001) on Fm-3m PbTe(100)", "family": "junctions of semiconductors and insulators", "design": {"substrate": "PbTe", "film": "SnSe2", "fit": 1}, "method": "One abrupt interface between two stoichiometric slabs in vacuum, at 0 K, with the film strained to the substrate. Indices are on the axes of each space group's standard setting. Each crystal was relaxed beforehand in r²SCAN+rVV10 in VASP. The learned potential PET-MAD ranked its faces and endings, and with D3 chose the arrangement, and but for magnetic metals and some other magnets set the film's thinning and inner displacements and each slab's far face, which DFT holds as they are. r²SCAN+rVV10 in our DFT code (PAW, 480 eV, dipole correction) relaxed up to 6 Å on each side of the interface, and the same atoms of each slab alone, for up to three pairs of endings. The values are those of the pair with the highest work of separation less the cost of its two cuts, which is the potential's less what the bare slabs gain in DFT. Band edges are those of the unstrained bulk crystals in HSE06, plus any spin–orbit shift, lined up by the atoms' potentials in each slab's middle, and followed to the interface along any field there. The spin–orbit shifts of PbTe are HSE06's own, on that build. They're how far the whole zone's edges move, against the mean potential, when the coupling is turned on. The spin–orbit shifts of SnSe₂ are from r²SCAN in VASP.", "check_against_measurements": {"summary": "The valence offsets were compared with published measurements on 103 pairs, whatever face was measured, and the conduction offsets on 40, many of them derived from measured gaps. They were 0.91 and 0.93 eV off (root mean square). Half of the valence offsets were within 0.38 eV, but 19 missed by over 1 eV, and the worst by 3.9 eV. Sorted afterwards, those with a face that is said to be made neutral by a partly filled plane, or with a warning of a field, did no better than predicting no change, and those with a gap of over 6 eV were about 1.2 eV off. The work and the dipole are unchecked. About a fifth of the library was added after this comparison: most of its magnets, ordered alloys and semimetals, every crystal of over 24 atoms, and those with Pr, Nd or a noble gas.", "properties": {"valence offset": {"bar": "missed, with a mean error in a change of 0.92 eV, against a bar of 0.35 and 1.76 for predicting no change", "least_change_taken_as_resolved": "0.95 eV"}, "conduction offset": {"bar": "missed, with a mean error in a change of 0.70 eV, against a bar of 0.35 and 1.42 for predicting no change", "least_change_taken_as_resolved": "0.95 eV"}}}, "known_limit": "Our DFT code often warns that a k-mesh, which is shifted off Γ, lacks the crystal's symmetry. For 107 bulk crystals with that warning, the HSE06 gaps were within 0.1 eV of VASP's. Its effect on the slabs is untested.", "warnings": ["Nothing tests how far the two crystals would react in time, or whether this interface could be grown. Other faces, endings or oxygen contents can give very different values."], "caution": "Some of these results are doubtful; see the notes after them.", "substrate": {"formula": "PbTe", "space_group": "Fm-3m", "lattice_lengths_A": [6.508, 6.508, 6.508], "face": "(100)", "cells_in_the_ending": 1, "outer_planes_before_relaxing": "PbTe, PbTe at 3.3 Å", "on_the_relaxed_bare_face": "each element's outermost atom lies at a depth of 0.0 Å for Te and 0.2 Å for Pb", "hse06_gap_eV": 0.2, "r2scan_rvv10_gap_without_spin_orbit_coupling_eV": 1.03, "spin_orbit_coupling_included": true, "bare_ionisation_energy_eV": 4.71, "bare_electron_affinity_eV": 4.51}, "film": {"formula": "SnSe2", "space_group": "P-3m1", "lattice_lengths_A": [3.835, 3.835, 6.22], "face": "(0001)", "cells_in_the_ending": 1, "outer_planes_before_relaxing": "Se, Sn at 1.6 Å", "on_the_relaxed_bare_face": "each element's outermost atom lies at a depth of 0.0 Å for Se and 1.6 Å for Sn", "note": "The lattice lengths are the unstrained crystal's, and the bare levels the strained film's.", "hse06_gap_eV": 1.25, "r2scan_rvv10_gap_without_spin_orbit_coupling_eV": 0.89, "spin_orbit_coupling_included": true, "bare_ionisation_energy_eV": 6.44, "bare_electron_affinity_eV": 5.19}, "fit": "5 cells of SnSe₂(0001) on 3 of PbTe(100), with [1-100] along [001], in 63.5 Å² and 102 atoms; the film is strained by +1.8% and −2.0% in the plane and +0.3% along its normal", "values": {"valence_offset_eV": -1.16, "conduction_offset_eV": -0.11, "work_of_separation_J_per_m2": 0.35, "shortest_distance_across_A": 3.48, "interface_dipole_eV": 0.58, "alignment": "between types I and II, as the two conduction edges are nearly level"}, "standard_errors": {"valence_offset_eV": 0.2, "conduction_offset_eV": 0.2, "interface_dipole_eV": 0.2}, "definitions": {"valence_offset_eV": "The film's valence edge less the substrate's.", "conduction_offset_eV": "The film's conduction edge less the substrate's.", "work_of_separation_J_per_m2": "The energy to part the interface into two relaxed slabs, with the film still strained.", "shortest_distance_across_A": "The shortest distance between an atom of the substrate and one of the film.", "interface_dipole_eV": "How far joining raises the film's levels against the substrate's, from where a common vacuum level puts them.", "standard_errors": "Rough allowances for tied endings, a field in a slab, charge in r²SCAN's bands or a semimetal's gap on the k-mesh. They aren't statistical, and leave out the method's own error."}, "search": ["the learned potential PET-MAD, with D3's dispersion, relaxed 32 placings, and has a work of separation of 0.46 J/m² for this one", "PbTe ends, before relaxing and in one cell of its face, in PbTe, PbTe at 3.3 Å", "SnSe₂ ends, before relaxing and in one cell of its face, in Se, Sn at 1.6 Å"], "other_endings": [], "bonding": "shortest distance across 3.48 Å (Se–Pb, the film's atom first); contacts within 1.17 times their covalent radii and 0.7 Å of both atoms' shortest: none", "structure": {"cell_A": [[4.602, 4.602, 0.0], [-9.203, 4.602, 0.0], [0.0, 0.0, 57.6]], "symbols": "Pb Te Pb Te Pb Te Pb Te Pb Te Pb Te Pb Te Pb Te Pb Te Pb Te Pb Te Pb Te Pb Te Pb Te Pb Te Pb Te Pb Te Pb Te Pb Te Pb Te Pb Te Se Sn Se Se Sn Se Se Sn Se Se Sn Se Se Sn Se Se Sn Se Se Sn Se Se Sn Se Se Sn Se Se Sn Se Se Sn Se Se Sn Se Se Sn Se Se Sn Se Se Sn Se Se Sn Se Se Sn Se Se Sn Se Se Sn Se Se Sn Se", "substrate_atoms": 42, "positions_from_the_learned_potential_A": [[-4.61, 4.61, 6.72], [-2.31, 6.9, 6.57], [-2.3, 6.9, 9.69], [-4.6, 4.6, 9.79], [-4.6, 4.6, 13.09], [-2.3, 6.9, 13.09], [-2.3, 6.9, 16.34], [-4.6, 4.6, 16.34], [-4.6, 4.6, 19.6], [-2.3, 6.9, 19.6], [-2.31, 6.86, 22.97], [-4.63, 4.57, 22.92], [-4.52, 4.66, 26.11], [-2.32, 6.87, 26.0], [-0.01, 0.01, 6.72], [2.3, 2.3, 6.57], [-6.9, 6.9, 9.69], [-4.6, 9.2, 9.79], [0.0, 0.0, 13.09], [2.3, 2.3, 13.09], [2.3, 2.3, 16.34], [0.0, 0.0, 16.34], [0.0, 0.0, 19.6], [2.3, 2.3, 19.6], [2.28, 2.29, 22.97], [-4.62, 9.17, 22.92], [-9.12, 4.68, 26.13], [2.29, 2.3, 26.0], [-0.01, 4.61, 6.72], [-2.31, 2.3, 6.57], [-2.3, 2.3, 9.69], [-0.0, 4.6, 9.79], [-0.0, 4.6, 13.09], [-2.3, 2.3, 13.09], [-2.3, 2.3, 16.34], [-0.0, 4.6, 16.34], [-0.0, 4.6, 19.6], [-2.3, 2.3, 19.6], [-2.29, 2.3, 22.97], [-0.01, 4.59, 22.89], [0.13, 4.71, 26.18], [-2.27, 2.32, 26.01], [-1.09, 6.03, 51.03], [-0.48, 3.88, 49.46], [1.06, 5.42, 47.88], [-1.08, 6.04, 44.85], [-0.47, 3.89, 43.27], [1.06, 5.42, 41.69], [-1.08, 6.04, 38.61], [-0.47, 3.89, 37.03], [1.06, 5.42, 35.45], [-1.07, 6.05, 32.43], [-0.46, 3.91, 30.88], [1.05, 5.41, 29.27], [-3.85, 8.79, 51.03], [-3.24, 6.64, 49.46], [-6.3, 3.58, 47.88], [-3.85, 8.8, 44.85], [-3.23, 6.65, 43.27], [-6.3, 3.58, 41.69], [-3.85, 8.8, 38.61], [-3.23, 6.65, 37.03], [-6.3, 3.58, 35.45], [-8.43, 4.22, 32.47], [-3.22, 6.67, 30.91], [-6.28, 3.64, 29.31], [-4.77, 5.11, 51.03], [-4.16, 2.96, 49.46], [-2.62, 4.5, 47.88], [-4.77, 5.12, 44.85], [-4.16, 2.97, 43.27], [-2.62, 4.5, 41.69], [-4.77, 5.12, 38.61], [-4.16, 2.97, 37.03], [-2.62, 4.5, 35.45], [-4.75, 5.14, 32.47], [-4.15, 3.02, 30.89], [-2.63, 4.54, 29.28], [-2.01, 2.35, 51.03], [3.21, 4.8, 49.46], [0.14, 1.73, 47.88], [-2.01, 2.36, 44.85], [3.21, 4.81, 43.27], [0.14, 1.74, 41.69], [-2.01, 2.36, 38.61], [3.21, 4.81, 37.03], [0.14, 1.74, 35.45], [-2.0, 2.36, 32.41], [3.26, 4.81, 30.89], [0.16, 1.73, 29.28], [1.67, 3.27, 51.03], [-6.92, 5.72, 49.46], [-5.38, 7.26, 47.88], [1.68, 3.28, 44.85], [-6.92, 5.73, 43.27], [-5.38, 7.26, 41.69], [1.68, 3.28, 38.61], [-6.92, 5.73, 37.03], [-5.38, 7.26, 35.45], [1.68, 3.29, 32.43], [-6.89, 5.75, 30.9], [-5.33, 7.29, 29.3]], "relaxed_positions_A": [[-4.61, 4.61, 6.72], [-2.31, 6.9, 6.57], [-2.3, 6.9, 9.69], [-4.6, 4.6, 9.79], [-4.6, 4.6, 13.09], [-2.3, 6.9, 13.09], [-2.3, 6.9, 16.34], [-4.6, 4.6, 16.34], [-4.6, 4.6, 19.6], [-2.3, 6.9, 19.6], [-2.32, 6.87, 22.94], [-4.63, 4.56, 22.93], [-4.58, 4.61, 26.05], [-2.34, 6.85, 26.03], [-0.01, 0.01, 6.72], [2.3, 2.3, 6.57], [-6.9, 6.9, 9.69], [-4.6, 9.2, 9.79], [0.0, 0.0, 13.09], [2.3, 2.3, 13.09], [2.3, 2.3, 16.34], [0.0, 0.0, 16.34], [0.0, 0.0, 19.6], [2.3, 2.3, 19.6], [2.28, 2.28, 22.94], [-4.63, 9.18, 22.92], [-9.17, 4.61, 26.05], [2.26, 2.28, 26.04], [-0.01, 4.61, 6.72], [-2.31, 2.3, 6.57], [-2.3, 2.3, 9.69], [-0.0, 4.6, 9.79], [0.0, 4.6, 13.09], [-2.3, 2.3, 13.09], [-2.3, 2.3, 16.34], [0.0, 4.6, 16.34], [0.0, 4.6, 19.6], [-2.3, 2.3, 19.6], [-2.3, 2.29, 22.95], [-0.01, 4.59, 22.9], [0.05, 4.64, 26.04], [-2.3, 2.29, 26.05], [-1.07, 6.06, 51.07], [-0.45, 3.91, 49.5], [1.08, 5.45, 47.93], [-1.06, 6.07, 44.89], [-0.45, 3.92, 43.32], [1.08, 5.45, 41.74], [-1.06, 6.07, 38.65], [-0.45, 3.92, 37.08], [1.08, 5.45, 35.5], [-1.05, 6.08, 32.42], [-0.44, 3.94, 30.86], [1.08, 5.45, 29.26], [-3.83, 8.82, 51.07], [-3.22, 6.67, 49.5], [-6.28, 3.61, 47.93], [-3.83, 8.83, 44.89], [-3.21, 6.68, 43.32], [-6.28, 3.61, 41.74], [-3.83, 8.83, 38.65], [-3.21, 6.68, 37.08], [-6.28, 3.61, 35.5], [-8.41, 4.24, 32.45], [-3.2, 6.7, 30.86], [-6.24, 3.67, 29.28], [-4.75, 5.14, 51.07], [-4.14, 2.99, 49.5], [-2.6, 4.53, 47.93], [-4.75, 5.15, 44.89], [-4.14, 3.0, 43.32], [-2.6, 4.53, 41.74], [-4.75, 5.15, 38.65], [-4.14, 3.0, 37.08], [-2.6, 4.53, 35.5], [-4.73, 5.16, 32.45], [-4.12, 3.03, 30.86], [-2.59, 4.56, 29.26], [-1.99, 2.38, 51.07], [3.23, 4.83, 49.5], [0.16, 1.77, 47.93], [-1.98, 2.39, 44.89], [3.23, 4.84, 43.32], [0.16, 1.77, 41.74], [-1.98, 2.39, 38.65], [3.23, 4.84, 37.08], [0.16, 1.77, 35.5], [-1.98, 2.39, 32.41], [3.27, 4.84, 30.86], [0.18, 1.77, 29.26], [1.69, 3.3, 51.07], [-6.9, 5.75, 49.5], [-5.36, 7.29, 47.93], [1.7, 3.31, 44.89], [-6.9, 5.76, 43.32], [-5.36, 7.29, 41.74], [1.7, 3.31, 38.65], [-6.9, 5.76, 37.08], [-5.36, 7.29, 35.5], [1.71, 3.31, 32.42], [-6.87, 5.77, 30.87], [-5.3, 7.32, 29.27]], "largest_force_eV_per_A": 0.013}, "notes_on_the_results": {"warnings": ["Spin–orbit coupling may close or invert PbTe's gap, so its edges may be out by a few tenths of an eV.", "In r²SCAN's narrower gaps the two crystals' bands overlap, so charge that passes between them may make the offsets too small.", "The comparison with measurements had no search of the whole zone, and took every spin–orbit shift from r²SCAN, so it doesn't test how the edges of PbTe are found here."]}, "run_times": ["structure search with the learned potential PET-MAD and D3 (102 atoms): 132 s on 16 vCPUs (Intel Xeon).", "r²SCAN+rVV10 potentials and edges of a bulk crystal in our DFT code, 2 runs (2 to 3 atoms): 5 to 8 s each on 16 vCPUs (Intel Xeon).", "HSE06 band edges of a bulk crystal in our DFT code, 2 runs (2 to 3 atoms): 6 to 7 s each on 16 vCPUs (AMD EPYC).", "r²SCAN+rVV10 relaxation of a slab in our DFT code, 3 runs (42 to 102 atoms): 25 to 297 s each on 16 vCPUs (AMD EPYC, Intel Xeon).", "r²SCAN+rVV10 single point of a slab in our DFT code, 3 runs (42 to 102 atoms): 15 to 274 s each on 16 vCPUs (AMD EPYC, Intel Xeon).", "HSE06 band edges of PbTe, at listed points and over the zone, in our DFT code (2 atoms): 8 s on 16 vCPUs (AMD EPYC).", "HSE06 band edges of PbTe over the zone, without and with spin–orbit coupling, each started from r²SCAN, in our DFT code (2 atoms): 23 s on 16 vCPUs (Intel Xeon).", "HSE06 band edges of SnSe₂, at listed points and over the zone, in our DFT code (3 atoms): 13 s on 16 vCPUs (AMD EPYC)."]}